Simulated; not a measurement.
{"film": "amorphous In–Ga oxide (In:Ga = 1:1)", "defect": "an added H₂ molecule", "series": "H₂ molecules in amorphous In–Ga oxide (In:Ga = 1:1), from site to site", "method": "Plane-wave PAW DFT in our DFT code, at the one k-point (¼, ¼, ¼) and at the film's own fixed lattice. r²SCAN found the structures, with the middle of a smooth cutoff at 330 eV in the searches and then at 540 eV. HSE06, DD-PBE0 and HISS are single points at those structures, at 510 eV. DD-PBE0 has 1/ε∞ = 0.275 of exact exchange, by the film's calculated ε∞, and HISS is a double range-separated hybrid. An even number of electrons was relaxed without spin, and then tested for a lower magnetic state in r²SCAN, but in the hybrids only at saddles with a narrow gap. \"HSE06, relaxed\" is no single point, but has each structure converged again in HSE06. At each charge DFT relaxed starting structures about the site, and for a full shell that stayed there a learned potential proposed more. The lowest form at the site was taken, which needn't be the lowest in the cell. Where hops were searched, it then settled, step by step, into any lower minimum that it reaches with its electrons kept, either over less than 0.2 eV or, if that minimum is no hop away, by a way no higher than its lowest hop. Values are for the settled form unless they say otherwise. Only intact H₂ was searched, and a split pair may lie lower. Its turning is treated as a harmonic vibration, which is crude in a wide void. A hop moves an O or H by over 1.5 Å to another site, or changes what an H is bonded to. It keeps any trapped electrons at every minimum and saddle on its way, and in r²SCAN has a barrier back of at least 0.15 eV. Its barrier is r²SCAN's highest saddle over the start, with no zero-point energy or correction for images. Where it has several, those within 0.1 eV of that one were tested too, and some lower ones, as where its prefactor is large. Its rate adds the waiting time over any of them that lengthens the wait by a quarter or more in some method. An untested one may still be the slowest. A rate is along that one way, and counts no time in any minimum but the start. A hop's end may fall further. A single hop may be undone, so these aren't the activation energies of diffusion. Climbing-image nudged elastic bands (NEBs) ran towards the likeliest neighbouring minima. A saddle was sought at each hump, and any that converged was relaxed down both sides, until saddles, or NEBs with no hump, joined the two ends, or a few rounds had run. The lowest hops found are given, with each sort of end in turn. Rates are from harmonic transition-state theory with quantum modes and no thermal expansion, times Skodje and Truhlar's tunnelling factor for a parabolic barrier. A prefactor is one saddle's rate divided by exp(−barrier/kT), so it includes the zero-point energy, which the barrier leaves out. Every method's rate has r²SCAN's prefactor, in which any other mode within 15 cm⁻¹ of zero counts as 15. The modes are the whole cell's, at the lower cutoff. Structures and charges are r²SCAN's. In, Ga and Zn count as bonded to O within 2.65, 2.35 and 2.5 Å, and to H within 2.45, 2.2 and 2.25. A bond to O is broken or made if it passes that by 0.15 Å on both sides. Coordinates are in Å from the O, the vacant site, the H or the middle of two H.", "film's_making": "The film is modelled by 8 cubic, periodic and stoichiometric cells of 180 atoms, with no surface and no hydrogen of their own. A learned potential cooled each from a melt, at 10 K/ps from 1,900 to 700 K, at no pressure. r²SCAN relaxed the cells to zero pressure, though a cube keeps a shear stress of about 1 GPa, and aged them: it put a vacancy (neutral, and +2) or a proton at each O, or a hydride beside each metal atom, relaxed, undid that and relaxed again, and kept any form that was over 0.04 eV lower with no O–O or metal–metal bond. A wider search can still find lower ones. A sputtered or ALD film isn't made so, and its structure may differ.", "known_errors": "At 34 sites r²SCAN's search was repeated with twice the effort and another seed. Of their 50 lowest barriers, 37 stayed within 0.05 eV. The rest moved by a median of 24%, and three several-fold, mostly as the defect began in another form. At the full cutoff and with opposite finite differences, 12 hops' r²SCAN prefactors moved by 0.08 of a decade (root mean square; 20%), but the harmonic approximation itself wasn't tested. Converged again in cells eight times as large, in r²SCAN at the lower cutoff, 61 barriers moved by 0.10 eV (root mean square; 12% of their mean), and most where the defect rearranges the film widely. Nine more had saddles whose filled level lay over r²SCAN's conduction edge or within 0.3 eV of it, and at least four of those ionised. Even with their electrons kept at the defect, the nine fell by 25% on average (17% in HSE06 at those structures), and two by over 75%. At the same structures, 31 r²SCAN barriers differed in VASP by 0.05 eV (root mean square; 6%). Against the RPA at the same structures, 36 barriers of defects with H were on average 12% lower in r²SCAN, and 7 to 8% in HSE06 and DD-PBE0, while HISS's scattered by 12%. For 24 of bare vacancies, the root mean square difference was 5% in HSE06 and DD-PBE0, 10% in r²SCAN and 14% in HISS.", "lab_check": "We found no measured barrier or rate that is known to be this defect's, so these values are unchecked. Models of films' anneals and transistors' drift that were built on like calculations have missed their tests against measurements.", "cell": {"atoms": "In36 Ga36 O108", "side_Å": 13.23, "film's_density_g/cm³": 6.02}, "site": "cell 6, site 174, an O that was chosen beside its cell's widest void", "charges": [{"charge": "0", "start": {"hydrogen_is": "H₂", "hydrogen": [{"nearest_O_Å": 2.247, "other_H_Å": 0.749, "Bader_charge_e": 0.0}, {"nearest_O_Å": 2.479, "other_H_Å": 0.749, "Bader_charge_e": -0.01}]}, "search": "33 relaxations at neighbouring places, 26 NEBs and 23 saddles", "hops": [{"hop": "from H₂ to one H on metal and a hydroxyl", "saddles_on_the_way": 1, "H_moves_Å": [0.61, 1.36], "film's_change": {"furthest_move": "In by 1.21 Å", "move_over_0.5_Å": "1 In", "bonds_broken": "1 In–O and 1 Ga–O", "bonds_made": "1 In–O"}, "saddle": {"its_unstable_mode_moves_most": "H", "hydrogen": [{"nearest_O_Å": 2.359, "its_metals": "In at 2.05 Å (4 O)", "other_H_Å": 0.838, "Bader_charge_e": -0.3}, {"nearest_O_Å": 1.525, "other_H_Å": 0.838, "Bader_charge_e": 0.29}], "atoms_within_3.5_Å_of_the_moving_H_xyz": "H 0.00 0.00 0.00; H -0.74 -0.25 0.31; O 1.42 0.35 -0.43; In -2.42 -0.27 -0.85; Ga 0.08 0.83 2.61; O 0.86 2.19 1.42; Ga 1.35 1.91 -1.47; In 1.95 -1.53 -1.26; O -0.47 2.14 -1.73; O 1.56 -2.28 0.66; Ga 2.49 1.24 0.99; O 0.23 -2.34 -2.00; O 1.90 0.05 2.54; O -2.76 1.63 -0.15; O -1.92 -2.61 0.04; O -0.66 -0.92 3.13; In -0.06 -3.45 0.59", "imaginary_wavenumber_cm⁻¹": 255}, "end": {"hydrogen_is": "one H on metal and a hydroxyl", "hydrogen": [{"nearest_O_Å": 2.427, "its_metals": "In at 1.78 Å (3 O)", "other_H_Å": 1.435, "Bader_charge_e": -0.42}, {"nearest_O_Å": 0.996, "next_O_Å": 2.57, "between_those_O_Å": 2.67, "nearest_O's_metals": "Ga at 1.94 Å (4 O), Ga at 2.12 Å (6 O), In at 2.21 Å (5 O)", "other_H_Å": 1.435, "Bader_charge_e": 0.58}]}, "end_over_the_start_eV": {"r²SCAN": 0.06, "HSE06": 0.0, "DD-PBE0": 0.0, "HISS": 0.02, "HSE06, relaxed": 0.0}, "barrier_eV": {"r²SCAN": 0.55, "HSE06": 0.6, "DD-PBE0": 0.61, "HISS": 0.68, "HSE06, relaxed": 0.61}, "barrier's_range_across_methods": {"eV": 0.13, "percent_of_their_mean": 22}, "zero-point_change_eV": 0.0, "rates": {"100 °C": {"prefactor_THz": 1.3, "log10_of_the_rate_per_second": {"r²SCAN": 4.7, "HSE06": 4.0, "DD-PBE0": 3.8, "HISS": 2.9, "HSE06, relaxed": 3.9}, "range_in_decades": 1.8, "H's_rate_over_D's": 1.4}, "250 °C": {"prefactor_THz": 0.98, "log10_of_the_rate_per_second": {"r²SCAN": 6.7, "HSE06": 6.2, "DD-PBE0": 6.1, "HISS": 5.4, "HSE06, relaxed": 6.2}, "range_in_decades": 1.3, "H's_rate_over_D's": 1.5}, "400 °C": {"prefactor_THz": 0.8, "log10_of_the_rate_per_second": {"r²SCAN": 7.8, "HSE06": 7.4, "DD-PBE0": 7.3, "HISS": 6.8, "HSE06, relaxed": 7.4}, "range_in_decades": 1.0, "H's_rate_over_D's": 1.5}}}, {"hop": "from H₂ to one H on metal and a hydroxyl", "saddles_on_the_way": 1, "H_moves_Å": [1.99, 0.42], "film's_change": {"furthest_move": "In by 1.12 Å", "move_over_0.5_Å": "1 In", "bonds_broken": "1 In–O and 1 Ga–O", "bonds_made": "1 In–O"}, "saddle": {"its_unstable_mode_moves_most": "H", "hydrogen": [{"nearest_O_Å": 1.302, "next_O_Å": 2.47, "between_those_O_Å": 2.99, "nearest_O's_metals": "In at 2.09 Å (5 O), In at 2.13 Å (6 O), In at 2.45 Å (6 O)", "other_H_Å": 0.951, "Bader_charge_e": 0.39}, {"nearest_O_Å": 2.247, "its_metals": "In at 1.95 Å (4 O)", "other_H_Å": 0.951, "Bader_charge_e": -0.37}], "atoms_within_3.5_Å_of_the_moving_H_xyz": "H 0.00 0.00 0.00; H -0.45 0.62 0.56; O 0.76 -0.79 -0.70; O -1.14 -1.65 1.44; In -2.14 1.38 -0.03; O -1.31 1.07 -1.94; In 2.59 -0.16 0.07; In 0.03 -0.61 -2.69; O 2.22 1.74 0.85; In 0.76 -2.31 1.95; O 2.23 -0.95 1.98; In -1.78 -2.80 -0.19; O -0.61 -2.74 -1.99", "imaginary_wavenumber_cm⁻¹": 803}, "end": {"hydrogen_is": "one H on metal and a hydroxyl", "hydrogen": [{"nearest_O_Å": 0.974, "next_O_Å": 2.15, "between_those_O_Å": 2.97, "nearest_O's_metals": "In at 2.13 Å (5 O), In at 2.18 Å (6 O), In at 2.39 Å (6 O)", "other_H_Å": 2.099, "Bader_charge_e": 0.59}, {"nearest_O_Å": 2.589, "its_metals": "In at 1.73 Å (3 O)", "other_H_Å": 2.099, "Bader_charge_e": -0.35}]}, "end_over_the_start_eV": {"r²SCAN": 0.38, "HSE06": 0.31, "DD-PBE0": 0.3, "HISS": 0.31, "HSE06, relaxed": 0.32}, "barrier_eV": {"r²SCAN": 0.75, "HSE06": 0.81, "DD-PBE0": 0.84, "HISS": 0.94, "HSE06, relaxed": 0.83}, "barrier's_range_across_methods": {"eV": 0.19, "percent_of_their_mean": 23}, "zero-point_change_eV": -0.03, "rates": {"100 °C": {"prefactor_THz": 18.0, "log10_of_the_rate_per_second": {"r²SCAN": 3.1, "HSE06": 2.2, "DD-PBE0": 2.0, "HISS": 0.5, "HSE06, relaxed": 2.1}, "range_in_decades": 2.6, "H's_rate_over_D's": 2.5}, "250 °C": {"prefactor_THz": 8.5, "log10_of_the_rate_per_second": {"r²SCAN": 5.7, "HSE06": 5.1, "DD-PBE0": 4.9, "HISS": 3.8, "HSE06, relaxed": 5.0}, "range_in_decades": 1.8, "H's_rate_over_D's": 2.2}, "400 °C": {"prefactor_THz": 5.5, "log10_of_the_rate_per_second": {"r²SCAN": 7.1, "HSE06": 6.6, "DD-PBE0": 6.5, "HISS": 5.7, "HSE06, relaxed": 6.5}, "range_in_decades": 1.4, "H's_rate_over_D's": 2.0}}}, {"hop": "H₂ moves to another place", "saddles_on_the_way": 1, "H_moves_Å": [5.3, 4.97], "film's_change": {"furthest_move": "O by 0.19 Å"}, "saddle": {"its_unstable_mode_moves_most": "H", "hydrogen": [{"nearest_O_Å": 2.013, "its_metals": "In at 2.32 Å (5 O)", "other_H_Å": 0.743, "Bader_charge_e": 0.02}, {"nearest_O_Å": 2.146, "its_metals": "In at 2.18 Å (5 O)", "other_H_Å": 0.743, "Bader_charge_e": -0.05}], "atoms_within_3.5_Å_of_the_moving_H_xyz": "H 0.00 0.00 0.00; H 0.60 0.42 -0.12; O -0.68 -1.89 0.75; In 1.00 -1.05 1.63; O -0.85 0.21 -2.02; In -1.68 -1.47 -1.05; O 0.81 2.38 -0.51; O 0.57 0.86 2.40; In -1.32 2.11 -1.15; Ga 0.40 2.37 1.33; O 2.67 -0.27 0.71; O -3.04 0.00 -0.17; O -1.39 2.66 1.01; Ga 0.59 0.59 -3.10; In 3.21 1.21 -0.62", "imaginary_wavenumber_cm⁻¹": 286}, "end": {"hydrogen_is": "H₂", "hydrogen": [{"nearest_O_Å": 2.015, "other_H_Å": 0.747, "Bader_charge_e": -0.01}, {"nearest_O_Å": 2.268, "other_H_Å": 0.747, "Bader_charge_e": -0.01}]}, "end_over_the_start_eV": {"r²SCAN": 0.54, "HSE06": 0.55, "DD-PBE0": 0.54, "HISS": 0.53, "HSE06, relaxed": 0.55}, "barrier_eV": {"r²SCAN": 1.07, "HSE06": 1.06, "DD-PBE0": 1.06, "HISS": 1.06, "HSE06, relaxed": 1.06}, "barrier's_range_across_methods": {"eV": 0.01, "percent_of_their_mean": 1}, "zero-point_change_eV": 0.06, "rates": {"100 °C": {"prefactor_THz": 0.23, "log10_of_the_rate_per_second": {"r²SCAN": -3.1, "HSE06": -3.0, "DD-PBE0": -2.9, "HISS": -3.0, "HSE06, relaxed": -3.0}, "range_in_decades": 0.2, "H's_rate_over_D's": 1.0}, "250 °C": {"prefactor_THz": 0.32, "log10_of_the_rate_per_second": {"r²SCAN": 1.2, "HSE06": 1.3, "DD-PBE0": 1.3, "HISS": 1.3, "HSE06, relaxed": 1.3}, "range_in_decades": 0.1, "H's_rate_over_D's": 1.1}, "400 °C": {"prefactor_THz": 0.37, "log10_of_the_rate_per_second": {"r²SCAN": 3.6, "HSE06": 3.6, "DD-PBE0": 3.7, "HISS": 3.6, "HSE06, relaxed": 3.6}, "range_in_decades": 0.1, "H's_rate_over_D's": 1.2}}}]}], "note_on_the_runs": "A run of rough relaxations has up to four, with the time of all and the steps of the longest.", "run_times": ["rough r²SCAN relaxations of a search, in our DFT code, 9 runs (182 atoms): 192 to 756 s each on 8 vCPUs (AMD EPYC).", "rough r²SCAN bands, with their saddles and descents, in our DFT code, 26 runs (182 atoms): 238 to 2,250 s each on 8 vCPUs (AMD EPYC, Intel Xeon).", "r²SCAN saddle search and single point, in our DFT code, 3 runs (182 atoms): 277 to 464 s each on 8 vCPUs (AMD EPYC).", "single points in HSE06, DD-PBE0, HISS, with the search for lower states, in our DFT code, 6 runs (182 atoms): 38 to 42 s each on one H200.", "HSE06 saddle search and single point, in our DFT code, 3 runs (182 atoms): 30 to 39 s each on one H200.", "r²SCAN relaxation and single point, in our DFT code, 3 runs (182 atoms): 323 to 337 s each on 8 vCPUs (AMD EPYC).", "HSE06 relaxation and single point, in our DFT code, 2 runs (182 atoms): 22 s each on one H200.", "the whole cell's rough r²SCAN force constants, by finite differences, in our DFT code, 4 runs (182 atoms): 185 to 213 s each on one H200.", "HSE06 relaxation and single point, in our DFT code (182 atoms): 24 s on one H100."]}